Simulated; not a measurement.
{"material": "P2₁/c Ba₃As₁₄(010) on I-42d AgAlSe₂(110)", "family": "junctions of semiconductors and insulators", "design": {"substrate": "AgAlSe2", "film": "Ba3As14", "fit": 1}, "method": "One abrupt interface between two stoichiometric slabs in vacuum, at 0 K, with the film strained to the substrate. Indices are on the axes of each space group's standard setting. Each crystal was relaxed beforehand in r²SCAN+rVV10 in VASP. The learned potential PET-MAD ranked its faces and endings, and with D3 chose the arrangement, and but for magnetic metals and some other magnets set the film's thinning and inner displacements and each slab's far face, which DFT holds as they are. r²SCAN+rVV10 in our DFT code (PAW, 480 eV, dipole correction) relaxed up to 6 Å on each side of the interface, and the same atoms of each slab alone, for up to three pairs of endings. The values are those of the pair with the highest work of separation less the cost of its two cuts, which is the potential's less what the bare slabs gain in DFT. Band edges are those of the unstrained bulk crystals in HSE06, plus any spin–orbit shift from r²SCAN in VASP, lined up by the atoms' potentials in each slab's middle, and followed to the interface along any field there.", "check_against_measurements": {"summary": "The valence offsets were compared with published measurements on 103 pairs, whatever face was measured, and the conduction offsets on 40, many of them derived from measured gaps. They were 0.91 and 0.93 eV off (root mean square). Half of the valence offsets were within 0.38 eV, but 19 missed by over 1 eV, and the worst by 3.9 eV. Sorted afterwards, those with a face that is said to be made neutral by a partly filled plane, or with a warning of a field, did no better than predicting no change, and those with a gap of over 6 eV were about 1.2 eV off. The work and the dipole are unchecked. About a fifth of the library was added after this comparison: most of its magnets, ordered alloys and semimetals, every crystal of over 24 atoms, and those with Pr, Nd or a noble gas.", "properties": {"valence offset": {"bar": "missed, with a mean error in a change of 0.92 eV, against a bar of 0.35 and 1.76 for predicting no change", "least_change_taken_as_resolved": "0.95 eV"}, "conduction offset": {"bar": "missed, with a mean error in a change of 0.70 eV, against a bar of 0.35 and 1.42 for predicting no change", "least_change_taken_as_resolved": "0.95 eV"}}}, "known_limit": "Our DFT code often warns that a k-mesh, which is shifted off Γ, lacks the crystal's symmetry. For 107 bulk crystals with that warning, the HSE06 gaps were within 0.1 eV of VASP's. Its effect on the slabs is untested.", "warnings": ["Only those faces of Ba₃As₁₄ that have small cells were tried, so it may have one of lower energy.", "Nothing tests how far the two crystals would react in time, or whether this interface could be grown. Other faces, endings or oxygen contents can give very different values."], "caution": "Some of these results are doubtful; see the notes after them.", "substrate": {"formula": "AgAlSe2", "space_group": "I-42d", "lattice_lengths_A": [5.976, 5.976, 10.875], "face": "(110)", "cells_in_the_ending": 1, "outer_planes_before_relaxing": "AgAlSe, Se at 0.3 Å, AgAlSe at 2.2 Å, Se at 2.4 Å", "on_the_relaxed_bare_face": "each element's outermost atom lies at a depth of 0.0 Å for Se, 1.1 Å for Ag and 1.2 Å for Al", "hse06_gap_eV": 2.31, "r2scan_rvv10_gap_without_spin_orbit_coupling_eV": 1.78, "spin_orbit_coupling_included": true, "bare_ionisation_energy_eV": 6.36, "bare_electron_affinity_eV": 4.05}, "film": {"formula": "Ba3As14", "space_group": "P2_1/c", "lattice_lengths_A": [6.878, 13.681, 12.175], "face": "(010)", "cells_in_the_ending": 1, "outer_planes_before_relaxing": "As, As at 0.8 Å, As at 1.3 Å, BaAs at 1.8 Å (the cut goes through a plane of As₂, and leaves it partly filled, with As)", "on_the_relaxed_bare_face": "each element's outermost atom lies at a depth of 0.0 Å for As and 2.2 Å for Ba", "note": "The lattice lengths are the unstrained crystal's, and the bare levels the strained film's.", "hse06_gap_eV": 1.76, "r2scan_rvv10_gap_without_spin_orbit_coupling_eV": 1.4, "spin_orbit_coupling_included": true, "bare_ionisation_energy_eV": 5.56, "bare_electron_affinity_eV": 3.8}, "fit": "2 cells of Ba₃As₁₄(010) on 3 of AgAlSe₂(110), with [100] along [1-11], in 137.9 Å² and 244 atoms; the film is strained by +4.2% and −4.4% in the plane and +0.3% along its normal", "values": {"valence_offset_eV": 0.23, "conduction_offset_eV": -0.33, "work_of_separation_J_per_m2": 0.51, "shortest_distance_across_A": 2.52, "interface_dipole_eV": -0.58, "alignment": "straddling (type I), with the lower conduction edge in Ba₃As₁₄ and the higher valence edge in Ba₃As₁₄"}, "standard_errors": {}, "definitions": {"valence_offset_eV": "The film's valence edge less the substrate's.", "conduction_offset_eV": "The film's conduction edge less the substrate's.", "work_of_separation_J_per_m2": "The energy to part the interface into two relaxed slabs, with the film still strained.", "shortest_distance_across_A": "The shortest distance between an atom of the substrate and one of the film.", "interface_dipole_eV": "How far joining raises the film's levels against the substrate's, from where a common vacuum level puts them."}, "search": ["the learned potential PET-MAD, with D3's dispersion, relaxed 32 placings, and has a work of separation of 0.54 J/m² for this one", "AgAlSe₂ ends, before relaxing and in one cell of its face, in AgAlSe, Se at 0.3 Å, AgAlSe at 2.2 Å, Se at 2.4 Å", "Ba₃As₁₄ ends, before relaxing and in one cell of its face, in As, As at 0.8 Å, As at 1.3 Å, BaAs at 1.8 Å (the cut goes through a plane of As₂, and leaves it partly filled, with As)"], "other_endings": [], "bonding": "shortest distance across 2.52 Å (As–Al, the film's atom first); contacts within 1.17 times their covalent radii and 0.7 Å of both atoms' shortest: As–Al 1.5 per nm² at 2.52–2.53 Å, As–Ag 1.5 per nm² at 2.65–2.69 Å, Ba–Se 2.2 per nm² at 3.20–3.44 Å, Ba–Ag 0.7 per nm² at 3.81 Å", "structure": {"cell_A": [[6.887, 0.0, 0.0], [1.785, 20.02, 0.0], [0.0, 0.0, 60.48]], "symbols": "Se Ag Al Se Se Ag Al Se Se Ag Al Se Se Ag Al Se Se Ag Al Se Se Ag Al Se Se Ag Al Se Se Ag Al Se Se Ag Al Se Se Ag Al Se Se Ag Al Se Se Ag Al Se Se Ag Al Se Se Ag Al Se Se Ag Al Se Se Ag Al Se Se Ag Al Se Se Ag Al Se Se Ag Al Se Se Ag Al Se Se Ag Al Se Se Ag Al Se Se Ag Al Se Se Ag Al Se Se Ag Al Se Se Ag Al Se Se Ag Al Se As As As Ba As As As As Ba As As As As Ba As As As As As As Ba As As As As Ba As As As As Ba As As As As As As Ba As As As As Ba As As As As Ba As As As As As As Ba As As As As Ba As As As As Ba As As As As As As Ba As As As As Ba As As As As Ba As As As As As As Ba As As As As Ba As As As As Ba As As As As As As Ba As As As As Ba As As As As Ba As As As As As As Ba As As As As Ba As As As As Ba As As As", "substrate_atoms": 108, "positions_from_the_learned_potential_A": [[0.32, 2.67, 6.7], [6.6, 0.43, 7.81], [2.09, 3.53, 7.85], [2.6, 5.79, 7.37], [3.68, 2.46, 9.24], [6.36, 3.2, 9.11], [3.42, 0.07, 9.36], [6.38, 5.88, 9.58], [2.89, 5.98, 11.33], [2.58, 3.35, 11.49], [8.66, 20.01, 11.49], [7.0, 2.38, 11.6], [6.16, 5.72, 13.44], [3.44, 0.0, 13.59], [6.04, 3.34, 13.59], [3.76, 2.62, 13.74], [0.32, 2.62, 15.55], [0.0, 0.0, 15.7], [2.59, 3.34, 15.7], [2.72, 5.72, 15.86], [3.57, 2.38, 17.66], [6.04, 3.34, 17.82], [3.44, -0.0, 17.82], [6.35, 5.96, 17.97], [2.9, 5.9, 19.78], [2.59, 3.23, 20.03], [0.01, 0.04, 19.92], [6.93, 2.41, 20.16], [6.18, 5.7, 21.79], [5.49, 19.79, 22.61], [5.83, 3.35, 22.1], [3.55, 2.54, 22.45], [6.84, 2.92, 24.2], [0.06, 0.32, 23.85], [2.24, 3.64, 24.24], [2.32, 5.99, 24.51], [5.5, 9.34, 6.7], [4.9, 7.11, 7.81], [7.28, 10.2, 7.85], [7.79, 12.47, 7.37], [1.98, 9.13, 9.24], [4.66, 9.88, 9.11], [1.72, 6.74, 9.36], [4.68, 12.56, 9.58], [1.19, 12.65, 11.33], [7.77, 10.02, 11.49], [5.17, 6.67, 11.49], [5.3, 9.06, 11.6], [4.46, 12.39, 13.44], [1.74, 6.67, 13.59], [4.34, 10.01, 13.59], [2.06, 9.3, 13.74], [5.5, 9.3, 15.55], [5.19, 6.67, 15.7], [7.78, 10.01, 15.7], [7.91, 12.39, 15.86], [1.87, 9.05, 17.66], [4.34, 10.01, 17.82], [1.74, 6.67, 17.82], [4.65, 12.63, 17.97], [1.29, 12.57, 19.68], [0.89, 9.95, 19.93], [5.16, 6.69, 19.89], [5.31, 9.07, 20.04], [4.42, 12.43, 21.98], [1.81, 6.74, 22.03], [4.42, 10.01, 22.07], [2.12, 9.38, 22.16], [5.7, 9.1, 23.87], [4.53, 6.7, 23.49], [0.92, 10.36, 24.02], [7.35, 12.59, 24.49], [3.8, 16.01, 6.7], [3.2, 13.78, 7.81], [5.58, 16.88, 7.85], [6.09, 19.14, 7.37], [7.17, 15.8, 9.24], [2.96, 16.55, 9.11], [6.91, 13.42, 9.36], [2.97, 19.23, 9.58], [6.38, 19.33, 11.33], [6.07, 16.69, 11.49], [3.47, 13.34, 11.49], [3.6, 15.73, 11.6], [2.76, 19.06, 13.44], [6.93, 13.35, 13.59], [2.64, 16.68, 13.59], [7.25, 15.97, 13.74], [3.8, 15.97, 15.55], [3.49, 13.35, 15.7], [6.08, 16.68, 15.7], [6.21, 19.06, 15.86], [7.06, 15.73, 17.66], [2.64, 16.68, 17.82], [6.93, 13.35, 17.82], [2.95, 19.31, 17.97], [6.36, 19.44, 19.89], [6.16, 16.84, 19.92], [3.54, 13.34, 19.95], [3.75, 15.73, 20.01], [2.92, 19.06, 21.78], [7.07, 12.85, 21.97], [2.69, 16.69, 21.92], [7.44, 15.62, 21.88], [3.92, 15.99, 23.86], [2.98, 13.22, 24.1], [6.01, 16.87, 23.21], [6.81, 18.5, 24.58], [6.27, 4.86, 53.78], [1.13, 6.26, 52.85], [6.86, 8.35, 52.39], [7.48, 12.55, 51.52], [4.59, 5.22, 52.18], [5.01, 7.45, 51.23], [1.24, 5.25, 50.63], [4.81, 11.49, 49.8], [1.97, 8.32, 49.71], [5.85, 5.52, 49.92], [2.58, 11.6, 48.96], [5.89, 9.56, 48.7], [6.31, 11.88, 47.81], [2.93, 4.5, 47.75], [4.24, 8.61, 47.26], [2.96, 10.6, 46.77], [0.89, 6.98, 46.85], [4.79, 12.0, 45.95], [5.95, 5.59, 46.02], [0.35, 3.6, 45.52], [6.82, 9.51, 45.05], [2.41, 6.86, 44.99], [1.97, 4.58, 44.05], [5.59, 6.6, 43.83], [2.91, 10.18, 42.97], [5.81, 13.36, 42.96], [0.95, 6.53, 42.96], [5.15, 10.11, 42.09], [1.88, 12.12, 41.87], [1.43, 9.83, 40.94], [3.92, 7.2, 40.88], [3.48, 13.1, 40.4], [4.78, 11.12, 39.9], [5.94, 4.72, 39.98], [2.95, 9.72, 39.08], [0.89, 6.12, 39.16], [6.49, 8.1, 38.66], [7.8, 12.2, 38.18], [4.42, 4.83, 38.12], [4.88, 7.12, 37.2], [1.25, 5.1, 36.97], [4.84, 11.52, 36.11], [1.92, 8.36, 36.1], [5.9, 5.18, 36.09], [2.6, 11.6, 35.24], [5.85, 9.58, 35.01], [6.31, 11.87, 34.09], [2.93, 4.5, 34.02], [4.24, 8.61, 33.53], [2.96, 10.6, 33.04], [0.89, 6.98, 33.12], [4.79, 12.0, 32.22], [5.95, 5.59, 32.29], [0.35, 3.6, 31.79], [6.72, 9.48, 31.31], [2.41, 6.91, 31.26], [2.02, 4.58, 30.37], [5.58, 6.56, 30.07], [2.47, 10.85, 29.46], [5.74, 13.18, 29.34], [0.93, 6.51, 29.26], [4.58, 10.09, 28.63], [1.87, 12.79, 28.01], [0.97, 10.54, 27.51], [3.66, 7.03, 27.25], [3.76, 13.24, 26.64], [4.52, 10.96, 26.35], [2.45, 9.65, 25.87], [7.16, 14.87, 53.78], [2.03, 16.27, 52.85], [7.75, 18.36, 52.39], [6.59, 2.54, 51.52], [5.48, 15.23, 52.18], [5.9, 17.46, 51.23], [2.13, 15.26, 50.63], [3.91, 1.48, 49.8], [2.87, 18.33, 49.71], [6.74, 15.53, 49.92], [1.69, 1.59, 48.96], [6.78, 19.57, 48.7], [5.42, 1.87, 47.81], [3.82, 14.51, 47.75], [5.13, 18.62, 47.26], [2.07, 0.59, 46.77], [1.79, 16.99, 46.85], [3.9, 1.99, 45.95], [6.84, 15.6, 46.02], [1.24, 13.61, 45.52], [7.71, 19.52, 45.05], [3.31, 16.87, 44.99], [2.86, 14.59, 44.05], [6.49, 16.61, 43.83], [2.02, 0.17, 42.97], [4.92, 3.35, 42.96], [1.84, 16.54, 42.96], [4.25, 0.1, 42.09], [0.99, 2.11, 41.87], [2.32, 19.84, 40.94], [4.81, 17.21, 40.88], [2.59, 3.09, 40.4], [3.88, 1.11, 39.9], [6.83, 14.73, 39.98], [3.84, 19.73, 39.08], [1.78, 16.13, 39.16], [7.38, 18.11, 38.66], [6.91, 2.19, 38.18], [5.31, 14.84, 38.12], [5.77, 17.13, 37.2], [2.15, 15.11, 36.97], [3.94, 1.51, 36.11], [2.81, 18.37, 36.1], [6.8, 15.19, 36.09], [1.71, 1.59, 35.24], [6.75, 19.59, 35.01], [5.42, 1.86, 34.09], [3.82, 14.51, 34.02], [5.13, 18.62, 33.53], [2.07, 0.59, 33.04], [1.79, 16.99, 33.12], [3.9, 1.99, 32.22], [6.84, 15.6, 32.29], [1.24, 13.61, 31.79], [7.66, 19.49, 31.33], [3.32, 16.93, 31.29], [2.92, 14.61, 30.41], [6.51, 16.56, 30.05], [1.7, 0.74, 29.34], [4.92, 3.21, 29.4], [1.89, 16.53, 29.26], [3.91, 0.12, 28.59], [1.02, 2.65, 27.89], [0.33, 0.36, 27.31], [4.8, 17.14, 27.03], [3.0, 3.18, 26.6], [3.87, 0.95, 26.31], [3.68, 19.72, 25.64]], "relaxed_positions_A": [[0.32, 2.67, 6.7], [6.6, 0.43, 7.81], [2.09, 3.53, 7.85], [2.6, 5.79, 7.37], [3.68, 2.46, 9.24], [6.36, 3.2, 9.11], [3.42, 0.07, 9.36], [6.38, 5.88, 9.58], [2.89, 5.98, 11.33], [2.58, 3.35, 11.49], [8.66, 20.01, 11.49], [7.0, 2.38, 11.6], [6.16, 5.72, 13.44], [3.44, 0.0, 13.59], [6.04, 3.34, 13.59], [3.76, 2.62, 13.74], [0.32, 2.62, 15.55], [0.0, 0.0, 15.7], [2.59, 3.34, 15.7], [2.72, 5.72, 15.86], [3.57, 2.38, 17.66], [6.04, 3.34, 17.82], [3.44, 0.0, 17.82], [6.35, 5.96, 17.97], [2.9, 5.9, 19.77], [2.59, 3.24, 20.03], [0.01, 0.04, 19.92], [6.93, 2.41, 20.17], [6.17, 5.7, 21.81], [5.52, 19.78, 22.65], [5.82, 3.34, 22.12], [3.55, 2.54, 22.45], [6.83, 2.92, 24.22], [0.05, 0.33, 23.83], [2.24, 3.63, 24.23], [2.3, 5.98, 24.52], [5.5, 9.34, 6.7], [4.9, 7.11, 7.81], [7.28, 10.2, 7.85], [7.79, 12.47, 7.37], [1.98, 9.13, 9.24], [4.66, 9.88, 9.11], [1.72, 6.74, 9.36], [4.68, 12.56, 9.58], [1.19, 12.65, 11.33], [7.77, 10.02, 11.49], [5.17, 6.67, 11.49], [5.3, 9.06, 11.6], [4.46, 12.39, 13.44], [1.74, 6.67, 13.59], [4.34, 10.01, 13.59], [2.06, 9.3, 13.74], [5.5, 9.3, 15.55], [5.19, 6.67, 15.7], [7.78, 10.01, 15.7], [7.91, 12.39, 15.86], [1.87, 9.05, 17.66], [4.34, 10.01, 17.82], [1.74, 6.67, 17.82], [4.65, 12.63, 17.97], [1.29, 12.56, 19.67], [0.89, 9.94, 19.94], [5.16, 6.69, 19.9], [5.31, 9.07, 20.05], [4.43, 12.42, 21.97], [1.8, 6.72, 22.03], [4.42, 10.01, 22.08], [2.12, 9.37, 22.17], [5.69, 9.1, 23.89], [4.48, 6.72, 23.47], [0.92, 10.37, 24.01], [7.34, 12.61, 24.48], [3.8, 16.01, 6.7], [3.2, 13.78, 7.81], [5.58, 16.88, 7.85], [6.09, 19.14, 7.37], [7.17, 15.8, 9.24], [2.96, 16.55, 9.11], [6.91, 13.42, 9.36], [2.97, 19.23, 9.58], [6.38, 19.33, 11.33], [6.07, 16.69, 11.49], [3.47, 13.34, 11.49], [3.6, 15.73, 11.6], [2.76, 19.06, 13.44], [6.93, 13.35, 13.59], [2.64, 16.68, 13.59], [7.25, 15.97, 13.74], [3.8, 15.97, 15.55], [3.49, 13.35, 15.7], [6.08, 16.68, 15.7], [6.21, 19.06, 15.86], [7.06, 15.73, 17.66], [2.64, 16.68, 17.82], [6.93, 13.35, 17.82], [2.95, 19.31, 17.97], [6.35, 19.45, 19.9], [6.15, 16.86, 19.9], [3.54, 13.33, 19.95], [3.74, 15.73, 20.02], [2.93, 19.07, 21.79], [7.1, 12.85, 21.96], [2.69, 16.69, 21.93], [7.43, 15.64, 21.86], [3.91, 15.97, 23.87], [2.97, 13.18, 24.05], [5.99, 16.85, 23.21], [6.84, 18.46, 24.59], [6.27, 4.87, 53.81], [1.13, 6.28, 52.89], [6.86, 8.36, 52.43], [7.48, 12.56, 51.55], [4.58, 5.23, 52.21], [5.0, 7.46, 51.26], [1.24, 5.26, 50.66], [4.8, 11.5, 49.84], [1.97, 8.33, 49.74], [5.84, 5.53, 49.95], [2.58, 11.62, 49.0], [5.89, 9.57, 48.74], [6.31, 11.89, 47.85], [2.92, 4.51, 47.79], [4.24, 8.62, 47.3], [2.96, 10.62, 46.81], [0.89, 7.0, 46.88], [4.79, 12.02, 45.99], [5.95, 5.6, 46.05], [0.35, 3.61, 45.56], [6.82, 9.52, 45.08], [2.41, 6.88, 45.03], [1.96, 4.59, 44.09], [5.59, 6.62, 43.87], [2.91, 10.19, 43.0], [5.81, 13.38, 42.99], [0.95, 6.55, 43.0], [5.14, 10.13, 42.13], [1.88, 12.13, 41.9], [1.43, 9.84, 40.98], [3.91, 7.22, 40.92], [3.48, 13.12, 40.44], [4.77, 11.13, 39.94], [5.94, 4.73, 40.01], [2.95, 9.73, 39.12], [0.89, 6.13, 39.19], [6.48, 8.11, 38.7], [7.8, 12.22, 38.22], [4.42, 4.84, 38.16], [4.88, 7.13, 37.23], [1.25, 5.12, 37.01], [4.84, 11.54, 36.15], [1.92, 8.37, 36.14], [5.9, 5.19, 36.13], [2.6, 11.61, 35.27], [5.85, 9.59, 35.04], [6.31, 11.89, 34.12], [2.92, 4.51, 34.06], [4.24, 8.62, 33.57], [2.96, 10.62, 33.08], [0.89, 7.0, 33.15], [4.79, 12.02, 32.26], [5.95, 5.6, 32.33], [0.35, 3.61, 31.83], [6.74, 9.49, 31.3], [2.41, 6.9, 31.3], [1.99, 4.6, 30.39], [5.58, 6.58, 30.12], [2.48, 10.83, 29.47], [5.74, 13.19, 29.33], [0.94, 6.53, 29.29], [4.6, 10.08, 28.64], [1.89, 12.77, 28.02], [0.96, 10.54, 27.53], [3.71, 7.03, 27.19], [3.75, 13.25, 26.62], [4.53, 10.96, 26.36], [2.44, 9.66, 25.89], [7.16, 14.88, 53.81], [2.02, 16.29, 52.89], [7.75, 18.37, 52.43], [6.59, 2.55, 51.55], [5.48, 15.24, 52.21], [5.9, 17.47, 51.26], [2.13, 15.27, 50.66], [3.91, 1.49, 49.84], [2.86, 18.34, 49.74], [6.74, 15.54, 49.95], [1.69, 1.61, 49.0], [6.78, 19.58, 48.74], [5.42, 1.88, 47.85], [3.82, 14.52, 47.79], [5.13, 18.63, 47.3], [2.07, 0.61, 46.81], [1.78, 17.01, 46.88], [3.9, 2.01, 45.99], [6.84, 15.61, 46.05], [1.24, 13.62, 45.56], [7.71, 19.53, 45.08], [3.31, 16.89, 45.03], [2.86, 14.6, 44.09], [6.49, 16.63, 43.87], [2.02, 0.18, 43.0], [4.92, 3.37, 42.99], [1.84, 16.56, 43.0], [4.25, 0.12, 42.13], [0.99, 2.12, 41.9], [2.32, 19.85, 40.98], [4.81, 17.23, 40.92], [2.59, 3.11, 40.44], [3.88, 1.12, 39.94], [6.83, 14.74, 40.01], [3.84, 19.74, 39.12], [1.78, 16.14, 39.19], [7.38, 18.12, 38.7], [6.91, 2.21, 38.22], [5.31, 14.85, 38.16], [5.77, 17.14, 37.23], [2.14, 15.13, 37.01], [3.94, 1.53, 36.15], [2.81, 18.38, 36.14], [6.8, 15.2, 36.13], [1.7, 1.6, 35.27], [6.74, 19.6, 35.04], [5.42, 1.88, 34.12], [3.82, 14.52, 34.06], [5.13, 18.63, 33.57], [2.07, 0.61, 33.08], [1.78, 17.01, 33.15], [3.9, 2.01, 32.26], [6.84, 15.61, 32.33], [1.24, 13.62, 31.83], [7.69, 19.5, 31.32], [3.32, 16.93, 31.33], [2.89, 14.63, 30.42], [6.5, 16.59, 30.1], [1.71, 0.74, 29.32], [4.94, 3.21, 29.36], [1.87, 16.55, 29.29], [3.92, 0.1, 28.61], [1.02, 2.64, 27.86], [0.33, 0.36, 27.28], [4.8, 17.12, 26.99], [3.01, 3.16, 26.6], [3.9, 0.91, 26.33], [3.69, 19.73, 25.62]], "largest_force_eV_per_A": 0.055}, "notes_on_the_results": {"warnings": ["Ba₃As₁₄'s bare levels, and so the dipole, are those of its partly filled plane, and may be far from a real surface's. So may the line-up, where the crystals hardly bond."]}, "run_times": ["structure search with the learned potential PET-MAD and D3 (244 atoms): 489 s on 16 vCPUs (Intel Xeon).", "r²SCAN+rVV10 potentials and edges of a bulk crystal in our DFT code, 2 runs (8 to 34 atoms): 6 to 16 s each on 16 vCPUs (AMD EPYC).", "HSE06 band edges of a bulk crystal in our DFT code (8 atoms): 9 s on 16 vCPUs (AMD EPYC).", "HSE06 band edges of a bulk crystal in our DFT code (34 atoms): 66 s on 60 vCPUs (Intel Xeon).", "r²SCAN+rVV10 relaxation of a slab in our DFT code, 3 runs (108 to 244 atoms): 282 to 1,138 s each on 16 vCPUs (Intel Xeon).", "r²SCAN+rVV10 single point of a slab in our DFT code (244 atoms): 793 s on 60 vCPUs (Intel Xeon).", "r²SCAN+rVV10 single point of a slab in our DFT code, 2 runs (108 to 136 atoms): 210 to 317 s each on 16 vCPUs (Intel Xeon)."]}